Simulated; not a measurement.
{"material": "Fm-3m Al(110) on Cmce BaB₂Se₆(001)", "family": "metals on semiconductors and insulators", "design": {"substrate": "BaB2Se6", "film": "Al", "fit": 1}, "method": "One abrupt interface between two stoichiometric slabs in vacuum, at 0 K, with the film strained to the substrate. Indices are on the axes of each space group's standard setting. Each crystal was relaxed beforehand in r²SCAN+rVV10 in VASP. The learned potential PET-MAD ranked its faces and endings, and with D3 chose the arrangement, and but for magnetic metals and some other magnets set the film's thinning and inner displacements and each slab's far face, which DFT holds as they are. r²SCAN+rVV10 in our DFT code (PAW, 480 eV, dipole correction) relaxed up to 6 Å on each side of the interface, and the same atoms of each slab alone, for up to three pairs of endings. The values are those of the pair with the highest work of separation less the cost of its two cuts, which is the potential's less what the bare slabs gain in DFT. Band edges are those of the unstrained bulk crystals in HSE06, plus any spin–orbit shift from r²SCAN in VASP, lined up by the atoms' potentials in each slab's middle, and followed to the interface along any field there.", "check_against_measurements": {"summary": "The barriers were compared with published measurements on 249 pairs, whatever face was measured and with a pair's two barriers related by its measured gap, and were 0.45 eV off for electrons and 0.53 for holes (root mean square), with the largest misses on wide gaps. Their differences between two substrates under one metal beat predicting none, though for electrons only narrowly without the gaps of over 5 eV, but those between two metals on one substrate didn't: they were 0.44 eV off against 0.38, though 70% of those measured at 0.2 eV or more had the right sign. The works were compared with those of 62 pairs, mostly from liquid drops on ceramics or glass and then raised by 28% (the median by which the solid metals' calculated surface energies exceed their liquids' measured surface tensions), and were 0.76 J/m² too high on average, most of all on nitrides, SiC and diamond, and their differences were worse than predicting none (1.04 against 0.54 J/m²). The dipole is unchecked. Where two metals' barriers were calculated to differ by 0.65 eV or more, the measured difference was typically a third of that, so a ranking of metals is the calculation's, and may not hold in real contacts. The 25 electron barriers that were calculated at 0.6 eV or less, with 1.5 eV or more for holes, were 0.5 eV too low on average. About a fifth of the library was added after this comparison: most of its magnets, ordered alloys and semimetals, every crystal of over 24 atoms, and those with Pr, Nd or a noble gas. Eleven electron barriers with those metals, seven of them Cr's, were then 0.77 eV off, or 0.43 without Cr on BN, which was 2.2 eV too low. Three more were stopped unfinished.", "properties": {"electron barrier": {"bar": "missed, with an error in a change of substrate of 0.63 eV, against a bar of 0.40 and 1.31 for predicting no change", "least_change_taken_as_resolved": "0.65 eV"}, "hole barrier": {"bar": "missed, with an error in a change of substrate of 0.80 eV, against a bar of 0.40 and 1.71 for predicting no change", "least_change_taken_as_resolved": "0.8 eV"}}, "failed": {"a barrier's change between two metals on one substrate": "an error of 0.44 eV, against a bar of 0.40 and 0.38 for predicting no change", "work of separation": "an error in a change of 1.04 J/m², against a bar of 0.45 and 0.54 for predicting no change"}}, "known_limit": "Against measurements of liquid metals on crystals with a gap, this method's works of separation did worse than predicting no change. They are those of ideal, clean faces, and can be many times the measured ones, above all on diamond, SiC and nitrides.", "warnings": ["Nothing tests how far the two crystals would react in time, or whether this interface could be grown. Other faces, endings or oxygen contents can give very different values."], "caution": "Some of these results are doubtful; see the notes after them.", "substrate": {"formula": "BaB2Se6", "space_group": "Cmce", "lattice_lengths_A": [11.283, 7.697, 10.299], "face": "(001)", "cells_in_the_ending": 1, "outer_planes_before_relaxing": "Se, Se₂ at 0.5 Å, BaB₂ at 1.4 Å, Se₂ at 2.4 Å", "on_the_relaxed_bare_face": "each element's outermost atom lies at a depth of 0.0 Å for Se, 1.4 Å for B and 1.7 Å for Ba", "hse06_gap_eV": 2.59, "r2scan_rvv10_gap_without_spin_orbit_coupling_eV": 1.95, "spin_orbit_coupling_included": true, "bare_ionisation_energy_eV": 6.03, "bare_electron_affinity_eV": 3.44}, "film": {"formula": "Al", "space_group": "Fm-3m", "lattice_lengths_A": [3.978, 3.978, 3.978], "face": "(110)", "cells_in_the_ending": 1, "outer_planes_before_relaxing": "Al, Al at 1.4 Å, Al at 2.8 Å", "note": "The lattice lengths are the unstrained crystal's, and the bare levels the strained film's.", "bare_work_function_eV": 4.11}, "fit": "4 cells of Al(110) on 1 of BaB₂Se₆(001), with [1-11] along [1-10], in 43.4 Å² and 72 atoms; the film is strained by +0.3% and −3.2% in the plane and +1.9% along its normal", "values": {"electron_barrier_eV": 1.09, "hole_barrier_eV": 1.5, "work_of_separation_J_per_m2": 0.69, "shortest_distance_across_A": 2.42, "interface_dipole_eV": -0.42}, "standard_errors": {}, "definitions": {"electron_barrier_eV": "The substrate's conduction edge less the Fermi level.", "hole_barrier_eV": "The Fermi level less the substrate's valence edge.", "work_of_separation_J_per_m2": "The energy to part the interface into two relaxed slabs, with the film still strained.", "shortest_distance_across_A": "The shortest distance between an atom of the substrate and one of the film.", "interface_dipole_eV": "How far joining raises the film's levels against the substrate's, from where a common vacuum level puts them."}, "search": ["the learned potential PET-MAD, with D3's dispersion, relaxed 32 placings, and has a work of separation of 0.79 J/m² for this one", "BaB₂Se₆ ends, before relaxing and in one cell of its face, in Se, Se₂ at 0.5 Å, BaB₂ at 1.4 Å, Se₂ at 2.4 Å"], "other_endings": [], "bonding": "shortest distance across 2.42 Å (Al–Se, the film's atom first); contacts within 1.17 times their covalent radii and 0.7 Å of both atoms' shortest: Al–Se 11.5 per nm² at 2.42–2.63 Å", "structure": {"cell_A": [[6.829, 0.0, 0.0], [2.492, 6.359, 0.0], [0.0, 0.0, 46.08]], "symbols": "Se Se Se Ba B B Se Se Se Se Se Se Ba B B Se Se Se Se Se Se Ba B B Se Se Se Se Se Se Ba B B Se Se Se Al Al Al Al Al Al Al Al Al Al Al Al Al Al Al Al Al Al Al Al Al Al Al Al Al Al Al Al Al Al Al Al Al Al Al Al", "substrate_atoms": 36, "positions_from_the_learned_potential_A": [[4.14, 3.94, 7.01], [3.72, 0.76, 7.38], [7.25, 3.17, 7.37], [6.81, 0.02, 8.75], [5.67, 3.95, 8.38], [3.57, 2.52, 8.38], [5.94, 5.74, 9.3], [1.8, 2.91, 9.3], [4.98, 2.71, 9.91], [2.93, 5.71, 12.14], [1.15, 2.51, 12.6], [6.57, 6.2, 12.6], [4.66, 3.18, 13.58], [8.26, 5.64, 13.58], [1.06, 0.72, 13.58], [8.17, 3.85, 14.55], [2.75, 0.15, 14.55], [6.39, 0.64, 15.02], [4.22, 3.82, 17.29], [3.51, 0.67, 17.75], [7.41, 3.33, 17.75], [0.0, 0.0, 18.73], [5.72, 3.9, 18.73], [3.6, 2.46, 18.73], [5.81, 5.69, 19.7], [1.91, 3.02, 19.7], [5.1, 2.54, 20.16], [6.57, 0.37, 23.08], [7.65, 3.53, 23.21], [3.24, 0.52, 23.2], [4.11, 3.98, 23.01], [4.89, 0.39, 24.26], [7.17, 1.94, 24.26], [7.73, 5.25, 25.75], [1.6, 1.07, 25.76], [5.34, 2.18, 25.39], [6.46, 5.54, 39.07], [6.38, 3.15, 37.7], [1.81, 2.36, 36.23], [6.39, 3.16, 34.82], [6.47, 5.54, 33.37], [6.39, 3.16, 31.94], [6.45, 5.52, 30.52], [6.43, 3.06, 29.05], [6.31, 5.48, 27.7], [4.13, 3.95, 39.07], [4.05, 1.56, 37.7], [6.31, 0.77, 36.23], [4.06, 1.57, 34.82], [4.14, 3.95, 33.37], [4.05, 1.56, 31.94], [4.14, 3.95, 30.54], [4.13, 1.49, 29.05], [4.15, 3.92, 27.81], [1.8, 2.36, 39.07], [4.22, 6.33, 37.7], [6.47, 5.54, 36.23], [4.22, 6.34, 34.82], [1.81, 2.36, 33.37], [4.22, 6.34, 31.95], [1.83, 2.37, 30.52], [1.65, 0.03, 29.08], [1.92, 2.48, 27.7], [6.3, 0.77, 39.07], [1.88, 4.74, 37.7], [4.14, 3.95, 36.23], [1.89, 4.75, 34.82], [6.31, 0.77, 33.37], [1.88, 4.74, 31.95], [6.3, 0.78, 30.57], [8.69, 4.84, 29.08], [6.32, 0.73, 27.26]], "relaxed_positions_A": [[4.14, 3.94, 7.01], [3.72, 0.76, 7.38], [7.25, 3.17, 7.37], [6.81, 0.02, 8.75], [5.67, 3.95, 8.38], [3.57, 2.52, 8.38], [5.94, 5.74, 9.3], [1.8, 2.91, 9.3], [4.98, 2.71, 9.91], [2.93, 5.71, 12.14], [1.15, 2.51, 12.6], [6.57, 6.2, 12.6], [4.66, 3.18, 13.58], [8.26, 5.64, 13.58], [1.06, 0.72, 13.58], [8.17, 3.85, 14.55], [2.75, 0.15, 14.55], [6.39, 0.64, 15.02], [4.22, 3.82, 17.29], [3.51, 0.67, 17.75], [7.41, 3.33, 17.75], [0.0, 0.0, 18.73], [5.72, 3.9, 18.73], [3.6, 2.46, 18.73], [5.81, 5.69, 19.7], [1.91, 3.02, 19.7], [5.1, 2.54, 20.16], [6.57, 0.38, 23.05], [7.65, 3.53, 23.15], [3.24, 0.52, 23.15], [4.11, 3.97, 23.03], [4.88, 0.39, 24.22], [7.18, 1.95, 24.22], [7.72, 5.24, 25.71], [1.62, 1.08, 25.71], [5.35, 2.17, 25.35], [6.47, 5.52, 39.08], [6.39, 3.13, 37.71], [1.82, 2.34, 36.24], [6.4, 3.14, 34.84], [6.48, 5.52, 33.39], [6.4, 3.14, 31.94], [6.46, 5.5, 30.52], [6.43, 3.06, 29.05], [6.34, 5.47, 27.68], [4.14, 3.93, 39.08], [4.06, 1.54, 37.71], [6.32, 0.75, 36.24], [4.07, 1.55, 34.84], [4.15, 3.93, 33.39], [4.06, 1.54, 31.94], [4.15, 3.92, 30.54], [4.12, 1.49, 29.05], [4.14, 3.93, 27.79], [1.81, 2.34, 39.08], [4.22, 6.31, 37.71], [6.48, 5.52, 36.24], [4.23, 6.32, 34.84], [1.82, 2.34, 33.39], [4.23, 6.31, 31.95], [1.84, 2.35, 30.52], [1.68, -0.01, 29.1], [1.91, 2.45, 27.68], [6.31, 0.75, 39.08], [1.89, 4.72, 37.71], [4.15, 3.93, 36.24], [1.9, 4.73, 34.84], [6.31, 0.75, 33.39], [1.9, 4.73, 31.95], [6.32, 0.75, 30.55], [8.72, 4.79, 29.1], [6.32, 0.74, 27.22]], "largest_force_eV_per_A": 0.017}, "notes_on_the_results": {"warnings": ["The joined cell has rearranged, moving an atom of Se in BaB₂Se₆ by 1.8 Å, and another search could end elsewhere."]}, "run_times": ["structure search with the learned potential PET-MAD and D3 (72 atoms): 160 s on 16 vCPUs (AMD EPYC).", "r²SCAN+rVV10 potentials and edges of a bulk crystal in our DFT code (18 atoms): 7 s on 16 vCPUs (AMD EPYC).", "HSE06 band edges of a bulk crystal in our DFT code (18 atoms): 23 s on 16 vCPUs (Intel Xeon).", "r²SCAN+rVV10 relaxation of a slab in our DFT code, 3 runs (36 to 72 atoms): 44 to 136 s each on 16 vCPUs (AMD EPYC).", "r²SCAN+rVV10 single point of a slab in our DFT code, 3 runs (36 to 72 atoms): 20 to 129 s each on 16 vCPUs (AMD EPYC, Intel Xeon)."]}